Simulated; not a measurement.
{"formula": "SrGd2PdO5", "space_group": "P4/mbm", "property": "magnetic ground state among collinear orders", "method": {"name": "r²SCAN", "program": "dft", "known_error": "On compounds whose moments are Gd's in our tests, it told rightly whether a magnet has a net moment or is an antiferromagnet in 74 of 88, and gave a net moment to 14 of the 68 antiferromagnets. Its competing phases and elements may have used any of our builds. Put on one zero, their energies agreed within 0.13 meV per atom in nine of ten, but about one magnetic run in fifty ended in another state."}, "notes": ["The moments are spins alone, and a site's is that within a sphere whose radius is about 0.4 of its atom's shortest bond.", "The gap in r²SCAN is typically 20 to 30% too narrow, by our tests."], "caution": "Some of these results are doubtful; see the notes after them.", "structure": {"cell": {"a": 6.542, "c": 5.816}, "sites": [["Sr", "2a", 0, 0, 0], ["Gd", "4h", 0.1727, 0.6727, 0.5], ["Pd", "2d", 0, 0.5, 0], ["O", "2b", 0, 0, 0.5], ["O", "8k", 0.3547, 0.8547, 0.2501]], "relaxed_in": "r²SCAN", "starting_structure": "a guess, made by putting other elements into a known structure and scaling its cell"}, "values": {"magnetic_order": "antiferromagnetic", "kind_of_order_is_decided_in_this_method": true, "net_moment_μB_per_formula_unit": 0.0, "site_moments_μB": {"Gd": [6.83, -6.83]}, "list_of_orders": [{"order": "spins opposed in none of the Gd–Gd pairs at 3.20 Å, all at 3.42 Å, none at 4.84 Å and all at 5.82 Å", "energy_meV_per_magnetic_atom": -3.3}, {"order": "the ground state's order (spins opposed in none of the Gd–Gd pairs at 3.20 Å, all at 3.42 Å, none at 4.84 Å and none at 5.82 Å)", "energy_meV_per_magnetic_atom": -3.3}, {"order": "spins opposed in none of the Gd–Gd pairs at 3.20 Å, half at 3.42 Å, all at 4.84 Å and all at 5.82 Å", "energy_meV_per_magnetic_atom": -2.2}, {"order": "spins opposed in none of the Gd–Gd pairs at 3.20 Å, half at 3.42 Å, all at 4.84 Å and none at 5.82 Å", "energy_meV_per_magnetic_atom": -2.1}, {"order": "parallel spins", "energy_meV_per_magnetic_atom": 0}]}, "ground_state": {"method": "r²SCAN", "program": "dft", "energy_above_hull_meV_per_atom": 39}, "notes_on_the_results": {"notes": ["By their coarse meshes of k-points, the list's energies can be several meV off.", "Spins are parallel out to 3.20 Å, and opposed in all of the Gd–Gd pairs at 3.42 Å and in none at 4.84 Å. The spins form (100) layers 1.0 to 2.3 Å apart, two up and two down. The pairs that O bridges at over 140° are Gd–O–Gd at 4.84 Å (180°), all parallel.", "This is the lowest state found from 11 collinear starts. The list's distances and energies, per Gd, are from rougher runs with fewer k-points, on the structure relaxed from parallel spins. With the full k-points, and relaxed only where that promised a gain, this state lies 3.3 meV per Gd below parallel spins. Relaxing this order promised next to no gain, so its structure is the one to which the parallel start relaxed. The list leaves out further states, from −1.5 up."]}}